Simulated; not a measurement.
{"series": "Adsorption of AlCl3 on amorphous HfO₂, beyond DFT", "what_changes": "how the surface is ended", "about": "These values are gathered from the members' own records, and the series may have further members that aren't given here. A pair of members is compared in the methods that have both. The methods disagree on it if two put it in opposite orders, each by more than any stated margin, and it's otherwise too close to tell if one is within that margin. Signs are counted likewise. A percentage is null where the mean size is within the margin. Agreement between methods doesn't show that they're right.", "quantities": [{"quantity": "adsorption energy, in eV", "methods_and_checks": ["Plane-wave PAW DFT, with one adsorbate in a periodic slab's cell. A learned potential proposed the poses, r²SCAN+rVV10 relaxed the best, and the other functionals took its lowest structure, which they relaxed again on metals and left as it was elsewhere, so another form may be lower in them. Each value is for the lowest structure found in which the adsorbate stays whole, counted from the clean slab and the free adsorbate, and is negative for binding. A member that reacted in every start, or in effect in its lowest structure, is missing. Reactions weren't searched for and no barrier was calculated, so a member with no remark on a lower product may be only metastable too. Members can also differ in their cell, as each one's coverage shows, and unlike surfaces in their slab's thickness and in how fully they're ended. The methods beyond DFT are single points on r²SCAN+rVV10's structures. The RPA takes the whole slab and PBEsol's orbitals, and rSE adds renormalised single excitations. A CCSD(T)-corrected value is RPA+rSE's on the slab, or failing that r²SCAN+rVV10's, plus CCSD(T)'s difference from it on a capped cluster."], "members": [{"member": "amorphous HfO₂ with 6.7 F per nm²", "note": "0.8 per nm²; Al bonded to the surface's F at 1.74 Å, reaching below the outermost atoms; counted from a metastable form of the clean slab; counted from the monomer, though its vapour can be largely dimers; in r²SCAN+rVV10 its class is unchecked against measurements; in RPA+rSE its class is unchecked against measurements", "RPA+rSE": -2.22, "RPA": -2.11, "r²SCAN+rVV10": -2.34, "rev-vdW-DF2": -1.95, "RPBE-D3": -1.75, "HSE06-D3": -2.4, "ωB97M-V": -2.29}, {"member": "amorphous HfO₂ with 6.7 OH per nm²", "note": "0.8 per nm²; Al bonded to the surface's O at 1.75 Å, hydrogen-bonded, with 1 O–H bond of the slab opened, reaching below the outermost atoms; counted from the monomer, though its vapour can be largely dimers; in r²SCAN+rVV10 its class is unchecked against measurements; in RPA+rSE its class is unchecked against measurements", "RPA+rSE": -2.81, "RPA": -2.68, "r²SCAN+rVV10": -2.95, "rev-vdW-DF2": -2.64, "RPBE-D3": -2.47, "HSE06-D3": -3.13, "ωB97M-V": -2.9}], "agreement": {"margin": 0.05, "all methods": {"on_each_member's_sign": {"agree": 2, "disagree": 0}, "on_each_pair's_order": {"agree": 1, "disagree": 0}}, "RPA against RPA+rSE": {"on_each_member's_sign": {"agree": 2, "disagree": 0}, "on_each_pair's_order": {"agree": 1, "disagree": 0}, "mean_difference": 0.12, "mean_absolute_difference_as_percent_of_the_mean_size": 4.8, "mean_absolute_difference_in_changes_between_members_as_percent_of_their_mean_size": 3.4}, "r²SCAN+rVV10 against RPA+rSE": {"on_each_member's_sign": {"agree": 2, "disagree": 0}, "on_each_pair's_order": {"agree": 1, "disagree": 0}, "mean_difference": -0.13, "mean_absolute_difference_as_percent_of_the_mean_size": 5.2, "mean_absolute_difference_in_changes_between_members_as_percent_of_their_mean_size": 3.4}, "rev-vdW-DF2 against RPA+rSE": {"on_each_member's_sign": {"agree": 2, "disagree": 0}, "on_each_pair's_order": {"agree": 1, "disagree": 0}, "mean_difference": 0.22, "mean_absolute_difference_as_percent_of_the_mean_size": 8.7, "mean_absolute_difference_in_changes_between_members_as_percent_of_their_mean_size": 16.9}, "RPBE-D3 against RPA+rSE": {"on_each_member's_sign": {"agree": 2, "disagree": 0}, "on_each_pair's_order": {"agree": 1, "disagree": 0}, "mean_difference": 0.405, "mean_absolute_difference_as_percent_of_the_mean_size": 16.1, "mean_absolute_difference_in_changes_between_members_as_percent_of_their_mean_size": 22.0}, "HSE06-D3 against RPA+rSE": {"on_each_member's_sign": {"agree": 2, "disagree": 0}, "on_each_pair's_order": {"agree": 1, "disagree": 0}, "mean_difference": -0.25, "mean_absolute_difference_as_percent_of_the_mean_size": 9.9, "mean_absolute_difference_in_changes_between_members_as_percent_of_their_mean_size": 23.7}, "ωB97M-V against RPA+rSE": {"on_each_member's_sign": {"agree": 2, "disagree": 0}, "on_each_pair's_order": {"agree": 1, "disagree": 0}, "mean_difference": -0.08, "mean_absolute_difference_as_percent_of_the_mean_size": 3.2, "mean_absolute_difference_in_changes_between_members_as_percent_of_their_mean_size": 3.4}}}]}